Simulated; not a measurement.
{"formula": "Ca9Sn5", "space_group": "R-3", "property": "Bader charges", "method": {"name": "r²SCAN, with Bader's analysis of the density", "program": "our DFT code", "known_error": "In our tests on over 100 crystals, our DFT code's and VASP's mean charges of an element differed by 0.01 e in the median, and by about 0.3 e at most, in perchlorates, where our DFT code's match a calculation with all the electrons."}, "notes": ["Sites are numbered by element in the order of the structure's list, and are given only where an element's atoms differ by 0.05 e or more.", "A Bader charge is not an oxidation state: in a salt it's usually smaller, and in an alloy it also counts how the atoms share the space.", "Our own script averages the atoms' charges, and gives any maximum of the density on a bond between two like atoms of a non-metal or metalloid to those atoms.", "The values leave out spin–orbit coupling."], "caution": "The crystal's structure or ground state is in some doubt; see the notes after the results.", "values": {"mean_charges_e": {"Ca": 1.33, "Sn": -2.39}, "charges_of_unlike_sites_e": {"Ca1": 1.37, "Ca2": 1.31, "Ca3": 1.31, "Sn1": -1.97, "Sn2": -1.99, "Sn3": -2.67}, "mean_basin_volumes_Å3": {"Ca": 17.2, "Sn": 58.9}}, "structure": {"cell": {"a": 14.704, "c": 14.398}, "sites": [["Ca", "18f", 0.062, 0.204, 0.2541], ["Ca", "18f", 0.0738, 0.2356, 0.9241], ["Ca", "18f", 0.0759, 0.2387, 0.5702], ["Sn", "6c", 0, 0, 0.1072], ["Sn", "6c", 0, 0, 0.3947], ["Sn", "18f", 0.0037, 0.328, 0.748]], "relaxed_in": "r²SCAN", "starting_structure": "a guess, made by putting other elements into another crystal's structure, and relaxing or resizing it with learned potentials"}, "ground_state": {"method": "r²SCAN", "program": "our DFT code", "energy_above_hull_meV_per_atom": 14, "magnetic_order": "none"}, "notes_on_the_results": {"notes": ["The remaining notes are on the crystal's structure and ground state.", "The ground state's band edges weren't searched for again with spin–orbit coupling, so its gap with that may be too wide.", "In r²SCAN, a gap as narrow as this crystal's is often half the real one, or less."]}, "run_times": {"this_property": ["Our DFT code, r²SCAN single point with Bader charges (28 atoms, 54 k-points): 30 s on 16 vCPUs (Intel Xeon)."]}}